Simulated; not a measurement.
{"formula": "Ca4BiO(PO4)3", "space_group": "P2_1/m", "property": "elastic stiffness", "method": {"name": "r²SCAN, from the stresses under small strains with the atoms relaxed, at 0 K", "program": "dft", "known_error": "In our tests of r²SCAN on semiconductors and insulators without moments, the bulk modulus was typically 6% from the measured one (167 crystals), and the shear modulus 4%, mostly too high (57)."}, "notes": ["The values leave out spin–orbit coupling.", "The remaining notes are on the crystal's structure and ground state.", "With spin–orbit coupling a gap in r²SCAN is usually too narrow, so it needn't be nearer the real one than the gap without."], "caution": "Some of these results are doubtful; see the notes after them.", "values": {"bulk_modulus_GPa": null, "shear_modulus_GPa": null, "young_modulus_GPa": null, "poisson_ratio": null, "elastically_stable": null, "elastic_constants_GPa": null, "density_g_per_cm3": 4.16}, "structure": {"cell": {"a": 9.425, "b": 6.919, "c": 9.451, "beta": 119.77}, "sites": [["Ca", "2e", 0.0004, 0.25, 0.2648], ["Ca", "2e", 0.7553, 0.25, 0.503], ["Ca", "4f", 0.3374, 0.5022, 0.1692], ["Bi", "2e", 0.2165, 0.25, 0.7171], ["P", "2e", 0.0293, 0.25, 0.9032], ["P", "2e", 0.3732, 0.25, 0.4671], ["P", "2e", 0.5987, 0.25, 0.1303], ["O", "2e", 0.122, 0.25, 0.0903], ["O", "2e", 0.4102, 0.25, 0.0406], ["O", "2e", 0.4642, 0.25, 0.3691], ["O", "2e", 0.4966, 0.25, 0.6507], ["O", "2e", 0.6673, 0.25, 0.0132], ["O", "2e", 0.8442, 0.25, 0.8318], ["O", "2e", 0.9963, 0.25, 0.5033], ["O", "4f", 0.0856, 0.0719, 0.843], ["O", "4f", 0.2616, 0.0706, 0.4164], ["O", "4f", 0.3426, 0.5718, 0.7563]], "relaxed_in": "r²SCAN", "starting_structure": "a guess, made by putting other elements into another crystal's structure, and relaxing or resizing it with learned potentials"}, "ground_state": {"method": "r²SCAN", "program": "dft", "energy_above_hull_meV_per_atom": 1, "magnetic_order": "none"}, "notes_on_the_results": {"notes": ["A strain of about 1% moves atoms by up to 0.24 Å, too far for the stresses to be taken as linear in it, so there are no reliable elastic constants. The crystal is very soft along that motion, or unstable. Atoms of the site O10, counting that element's sites in the structure's order, move furthest, one of them roughly along [201], under the strain ε₂ = +1%, ε₄ = −1.5% (x along a and y in the plane of a and b).", "A linear fit to the stresses all the same gives, in GPa, C₁₁ = 155, C₁₂ = 69.4, C₁₃ = 45.8, C₂₂ = 171, C₂₃ = 54.4, C₃₃ = 144, C₄₄ = 34.7, C₅₅ = 51.2, C₆₆ = 19.5, C₁₅ = −1.4, C₂₅ = −0.1, C₃₅ = −4.0, C₄₆ = −12.6 (atoms relaxed under strains of about 1%, x along a and y in the plane of a and b). Hill's mean of those gives a bulk modulus of 89.3 GPa and a shear modulus of 35.7 GPa. These numbers may be far off, and don't count as results.", "The remaining notes are on the crystal's structure and ground state.", "The ground state's band edges weren't searched for again with spin–orbit coupling, so its gap with that may be too wide.", "Without spin–orbit coupling, a wide gap in r²SCAN of an oxide of Bi is typically within about 10% of the measured edge of absorption."]}, "run_times": {"this_property": ["r²SCAN relaxation in a fixed cell for the elastic constants, 8 runs (42 atoms, 36 k-points): from 60 s (7 steps) to 2.4 min (9 steps) on 16 vCPUs (Intel Xeon), summing to 12 min."]}}